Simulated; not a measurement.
{"formula": "Ra2InO3F", "space_group": "P4/nmm", "property": "effective masses", "method": {"name": "r²SCAN without spin–orbit coupling or phonons, as the bare bands' conductivity masses, averaged over each edge's carriers at 300 K", "program": "The DFT code and BoltzTraP2 26.3.1", "known_error": "In our tests against HSE06 with spin–orbit coupling, r²SCAN's mean masses were 8% off for the electrons of 12 semiconductors and 13% off for the holes of nine, which were mostly too light."}, "notes": ["A carrier's mass is the harmonic mean over directions.", "The distance to the next band is the least at one k-point, among the states within 0.1 eV of the edge.", "Values are capped at 50 mₑ. A heavier mass is only rough, and the interpolation's noise can make it far too light.", "The remaining notes are on the crystal's structure and ground state.", "Nearly all the compounds of Ra from which the hull is built are copies of like elements' compounds, so a missing competing phase is likelier than usual.", "The gap of an oxide of Zn, Cd, In or tetravalent Sn in r²SCAN is often half the real one."], "caution": "Some of these results are doubtful; see the notes after them.", "values": {"electron_mass_mₑ": 0.32, "electron_masses_by_direction_mₑ": {"in the ab plane": 0.27, "along c": 0.46}, "electron_density_of_states_mass_mₑ": 0.32, "effective_density_of_conduction_states_at_300_K_per_cm3": 4.5e+18, "conduction_bottom_at": "Γ", "distance_to_the_next_conduction_band_eV": 0.39, "hole_mass_mₑ": 0.98, "hole_masses_by_direction_mₑ": {"in the ab plane": 0.65, "along c": "over 50"}, "hole_density_of_states_mass_mₑ": 2.4, "effective_density_of_valence_states_at_300_K_per_cm3": 9.4e+19, "valence_top_at": "A", "distance_to_the_next_valence_band_eV": 0.0}, "structure": {"origin_choice": 2, "cell": {"a": 4.224, "c": 14.413}, "sites": [["Ra", "2c", 0.25, 0.25, 0.1024], ["Ra", "2c", 0.25, 0.25, 0.3804], ["In", "2c", 0.25, 0.25, 0.7674], ["O", "2c", 0.25, 0.25, 0.9141], ["O", "4f", 0.75, 0.25, 0.2571], ["F", "2c", 0.25, 0.25, 0.5782]], "relaxed_in": "r²SCAN", "starting_structure": "a guess, made by putting other elements into another crystal's structure, with its cell estimated from like compounds, by learned potentials and a fit to DFT's volumes"}, "ground_state": {"method": "r²SCAN", "program": "dft", "energy_above_hull_meV_per_atom": 0, "magnetic_order": "none"}, "notes_on_the_results": {"notes": ["Holes, whose edge lies at A: 0.65 mₑ in the ab plane and over 20000 along c, with a harmonic mean of 0.98. Their density-of-states mass, with all bands and valleys, is 2.41 mₑ. Two bands meet at the edge, to within 5 meV.", "HSE06 puts the valence top at M, so the holes' masses may differ from these."]}, "run_times": {"this_property": ["r²SCAN single point with band energies, 3 runs (14 atoms, 32 k-points): from 16 s (bands at 1 k-point) to 36 s (bands at 54 k-points) on 4 vCPUs (Intel Xeon), summing to 73 s.", "r²SCAN single point with band energies, 4 runs (14 atoms, 32 k-points): from 18 s (bands at 101 k-points) to 48 s (bands at 320 k-points) on 16 vCPUs, summing to 2.0 min.", "BoltzTraP2, band interpolation and Boltzmann transport (14 atoms, 10 bands, 272 irreducible k-points): 15 s on 4 vCPUs (AMD EPYC).", "Together these used 38 vCPU-minutes."]}}